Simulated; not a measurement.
{"material": "Imma Zn₂SnO₄(101) [spinel (111)] on P6₃/mmc K₃Sb(10-10)", "family": "junctions of semiconductors and insulators", "design": {"substrate": "K3Sb", "film": "Zn2SnO4", "fit": 1}, "method": "One abrupt interface between two stoichiometric slabs in vacuum, at 0 K, with the film strained to the substrate. Indices are on the axes of each space group's standard setting. Each crystal was relaxed beforehand in r²SCAN+rVV10 in VASP. The learned potential PET-MAD ranked its faces and endings, and with D3 chose the arrangement, and but for magnetic metals and some other magnets set the film's thinning and inner displacements and each slab's far face, which DFT holds as they are. r²SCAN+rVV10 in our DFT code (PAW, 480 eV, dipole correction) relaxed up to 6 Å on each side of the interface, and the same atoms of each slab alone, for up to three pairs of endings. The values are those of the pair with the highest work of separation less the cost of its two cuts, which is the potential's less what the bare slabs gain in DFT. Band edges are those of the unstrained bulk crystals in HSE06, plus any spin–orbit shift from r²SCAN in VASP, lined up by the atoms' potentials in each slab's middle, and followed to the interface along any field there.", "check_against_measurements": {"summary": "The valence offsets were compared with published measurements on 103 pairs, whatever face was measured, and the conduction offsets on 40, many of them derived from measured gaps. They were 0.91 and 0.93 eV off (root mean square). Half of the valence offsets were within 0.38 eV, but 19 missed by over 1 eV, and the worst by 3.9 eV. Sorted afterwards, those with a face that is said to be made neutral by a partly filled plane, or with a warning of a field, did no better than predicting no change, and those with a gap of over 6 eV were about 1.2 eV off. The work and the dipole are unchecked. About a fifth of the library was added after this comparison: most of its magnets, ordered alloys and semimetals, every crystal of over 24 atoms, and those with Pr, Nd or a noble gas.", "properties": {"valence offset": {"bar": "missed, with a mean error in a change of 0.92 eV, against a bar of 0.35 and 1.76 for predicting no change", "least_change_taken_as_resolved": "0.95 eV"}, "conduction offset": {"bar": "missed, with a mean error in a change of 0.70 eV, against a bar of 0.35 and 1.42 for predicting no change", "least_change_taken_as_resolved": "0.95 eV"}}}, "known_limit": "Our DFT code often warns that a k-mesh, which is shifted off Γ, lacks the crystal's symmetry. For 107 bulk crystals with that warning, the HSE06 gaps were within 0.1 eV of VASP's. Its effect on the slabs is untested.", "warnings": ["Zn₂SnO₄ is a small ordered cell, which stands for a crystal whose mixed atoms are usually disordered. Its gap and band edges may differ from a random one's by a few tenths of an eV.", "Nothing tests how far the two crystals would react in time, or whether this interface could be grown. Other faces, endings or oxygen contents can give very different values."], "caution": "Some of these results are doubtful; see the notes after them.", "substrate": {"formula": "K3Sb", "space_group": "P6_3/mmc", "lattice_lengths_A": [6.03, 6.03, 10.693], "face": "(10-10)", "cells_in_the_ending": 1, "outer_planes_before_relaxing": "K, K₂Sb at 1.7 Å (the cut goes through a plane of K₂, and leaves it partly filled, with K)", "on_the_relaxed_bare_face": "each element's outermost atom lies at a depth of 0.0 Å for K and 1.8 Å for Sb", "hse06_gap_eV": 0.87, "r2scan_rvv10_gap_without_spin_orbit_coupling_eV": 0.79, "spin_orbit_coupling_included": true, "bare_ionisation_energy_eV": 2.59, "bare_electron_affinity_eV": 1.72}, "film": {"formula": "Zn2SnO4", "space_group": "Imma", "lattice_lengths_A": [5.984, 6.236, 8.66], "face": "(101)", "cells_in_the_ending": 2, "outer_planes_before_relaxing": "Zn, Zn₂ at 0.7 Å, O₈ at 1.3 Å, Zn₂Sn₄ at 2.5 Å", "on_the_relaxed_bare_face": "each element's outermost atom lies at a depth of 0.0 Å for Zn, 0.4 Å for O and 1.6 Å for Sn", "note": "The lattice lengths are the unstrained crystal's, and the bare levels the strained film's.", "hse06_gap_eV": 2.82, "r2scan_rvv10_gap_without_spin_orbit_coupling_eV": 1.53, "spin_orbit_coupling_included": true, "bare_ionisation_energy_eV": 7.21, "bare_electron_affinity_eV": 4.39}, "fit": "2 cells of Zn₂SnO₄(101) on 1 of K₃Sb(10-10), with [1-1-1] along [1-210], in 64.5 Å² and 180 atoms; the film is strained by +0.3% and −2.1% in the plane and +0.8% along its normal", "values": {"valence_offset_eV": -2.95, "conduction_offset_eV": -1.0, "work_of_separation_J_per_m2": 1.32, "shortest_distance_across_A": 2.49, "interface_dipole_eV": 1.67, "alignment": "a broken gap (type III), with the lower conduction edge in Zn₂SnO₄ and the higher valence edge in K₃Sb"}, "standard_errors": {"valence_offset_eV": 0.2, "conduction_offset_eV": 0.2, "interface_dipole_eV": 0.2}, "definitions": {"valence_offset_eV": "The film's valence edge less the substrate's.", "conduction_offset_eV": "The film's conduction edge less the substrate's.", "work_of_separation_J_per_m2": "The energy to part the interface into two relaxed slabs, with the film still strained.", "shortest_distance_across_A": "The shortest distance between an atom of the substrate and one of the film.", "interface_dipole_eV": "How far joining raises the film's levels against the substrate's, from where a common vacuum level puts them.", "standard_errors": "Rough allowances for tied endings, a field in a slab, charge in r²SCAN's bands or a semimetal's gap on the k-mesh. They aren't statistical, and leave out the method's own error."}, "search": ["the learned potential PET-MAD, with D3's dispersion, relaxed 32 placings, and has a work of separation of 1.48 J/m² for this one", "K₃Sb ends, before relaxing and in one cell of its face, in K, K₂Sb at 1.7 Å (the cut goes through a plane of K₂, and leaves it partly filled, with K)", "Zn₂SnO₄(101) is made neutral by a partly filled outer plane, and ends, before relaxing and in 2 cells of its face, in Zn, Zn₂ at 0.7 Å, O₈ at 1.3 Å, Zn₂Sn₄ at 2.5 Å", "Zn₂SnO₄'s indices are on its ordered cell's axes, and its (101) is the (111) face of its parent spinel"], "other_endings": [], "bonding": "shortest distance across 2.49 Å (Zn–Sb, the film's atom first); contacts within 1.17 times their covalent radii and 0.7 Å of both atoms' shortest: Zn–Sb 1.6 per nm² at 2.49 Å, O–K 10.9 per nm² at 2.60–3.12 Å, Zn–K 1.6 per nm² at 3.20 Å", "structure": {"cell_A": [[6.03, 0.0, 0.0], [0.0, 10.693, 0.0], [0.0, 0.0, 64.8]], "symbols": "K K K Sb K K Sb K K K K Sb K K Sb K K K K Sb K K Sb K K K K Sb K K Sb K K K K Sb K K Sb K Zn Zn Zn O O O O O O O O Zn Sn Sn Zn Sn Sn O O O O O O O O Zn Zn Zn Zn Zn Zn O O O O O O O O Zn Sn Sn Zn Sn Sn O O O O O O O O Zn Zn Zn Zn Zn Zn O O O O O O O O Zn Sn Sn Zn Sn Sn O O O O O O O O Zn Zn Zn Zn Zn Zn O O O O O O O O Zn Sn Sn Zn Sn Sn O O O O O O O O Zn Zn Zn Zn Zn Zn O O O O O O O O Zn Sn Sn Zn Sn Sn O O O O O O O O Zn Zn Zn", "substrate_atoms": 40, "positions_from_the_learned_potential_A": [[3.02, 8.03, 6.89], [6.03, 4.52, 8.64], [6.03, 0.82, 8.64], [0.0, 8.02, 8.73], [3.01, 6.23, 10.41], [3.01, 9.8, 10.42], [3.01, 2.67, 10.22], [6.03, 8.01, 12.19], [6.03, 2.67, 12.07], [3.02, 4.46, 13.88], [3.02, 0.89, 13.88], [3.02, 8.02, 13.88], [0.0, 6.23, 15.62], [0.0, 9.81, 15.62], [0.0, 2.67, 15.62], [3.02, 8.02, 17.36], [3.02, 2.67, 17.36], [6.03, 4.46, 19.1], [6.03, 0.89, 19.1], [6.03, 8.02, 19.1], [3.02, 6.23, 20.84], [3.02, 9.81, 20.84], [3.02, 2.67, 20.84], [0.0, 8.02, 22.58], [0.0, 2.67, 22.58], [3.02, 4.46, 24.32], [3.02, 0.89, 24.32], [3.02, 8.02, 24.32], [0.0, 6.23, 26.06], [0.0, 9.81, 26.06], [0.0, 2.67, 26.06], [3.01, 8.08, 28.09], [3.02, 2.8, 27.74], [5.81, 4.72, 29.68], [0.18, 0.85, 29.4], [6.03, 8.11, 29.55], [1.92, 6.5, 32.32], [4.62, 9.46, 32.53], [2.95, 2.91, 31.01], [5.96, 2.32, 32.62], [1.04, 0.86, 57.91], [4.18, 9.61, 57.05], [1.24, 4.36, 57.07], [4.2, 7.81, 56.83], [5.79, 10.6, 56.94], [1.27, 2.45, 56.97], [2.82, 5.24, 56.87], [2.57, 10.68, 56.99], [5.67, 5.27, 56.87], [1.15, 7.98, 56.79], [4.25, 2.54, 56.73], [5.71, 1.73, 55.56], [2.77, 1.7, 55.68], [1.19, 9.64, 55.67], [2.68, 6.97, 55.89], [5.7, 7.01, 55.77], [4.23, 4.36, 55.77], [1.24, 0.76, 54.62], [4.28, 6.07, 54.56], [5.78, 8.77, 54.51], [2.77, 3.4, 54.52], [4.19, 0.87, 54.49], [2.61, 8.81, 54.52], [1.19, 6.29, 54.55], [5.63, 3.45, 54.51], [4.18, 9.71, 53.86], [1.17, 4.46, 53.89], [4.26, 2.61, 53.22], [1.28, 7.87, 53.26], [1.39, 0.71, 52.54], [4.4, 6.06, 52.54], [1.34, 9.54, 51.91], [2.95, 1.7, 51.9], [4.36, 4.19, 51.91], [5.96, 7.05, 51.9], [5.78, 1.71, 51.91], [2.76, 7.05, 51.91], [4.29, 9.72, 51.9], [1.28, 4.37, 51.9], [2.83, 3.44, 50.74], [5.85, 3.43, 50.74], [4.34, 0.76, 50.74], [5.85, 8.78, 50.74], [2.83, 8.78, 50.74], [1.32, 6.11, 50.74], [4.39, 2.5, 49.58], [1.38, 7.85, 49.58], [2.9, 10.51, 49.57], [5.92, 5.16, 49.57], [1.31, 2.68, 49.57], [5.73, 10.52, 49.58], [4.32, 8.02, 49.57], [2.72, 5.17, 49.58], [1.26, 0.81, 48.95], [4.28, 6.16, 48.95], [1.37, 4.3, 48.26], [4.38, 9.65, 48.26], [4.49, 2.44, 47.58], [1.48, 7.78, 47.58], [4.45, 0.57, 46.95], [0.02, 3.43, 46.94], [1.43, 5.92, 46.95], [3.04, 8.77, 46.94], [2.85, 3.43, 46.95], [5.87, 8.78, 46.95], [1.37, 0.75, 46.94], [4.38, 6.1, 46.94], [5.94, 5.16, 45.78], [2.92, 5.16, 45.78], [1.42, 2.49, 45.78], [2.92, 10.51, 45.78], [5.94, 10.51, 45.78], [4.43, 7.84, 45.78], [1.47, 4.23, 44.62], [4.48, 9.57, 44.62], [6.01, 1.54, 44.61], [2.99, 6.89, 44.61], [4.41, 4.41, 44.61], [2.81, 1.55, 44.62], [1.4, 9.75, 44.61], [5.82, 6.9, 44.62], [4.37, 2.54, 43.98], [1.36, 7.89, 43.98], [4.47, 6.03, 43.3], [1.46, 0.68, 43.3], [1.57, 4.17, 42.61], [4.58, 9.51, 42.61], [1.53, 2.3, 41.99], [3.13, 5.16, 41.98], [4.54, 7.65, 41.99], [0.12, 10.5, 41.98], [5.96, 5.16, 41.99], [2.94, 10.51, 41.99], [4.47, 2.48, 41.98], [1.46, 7.83, 41.98], [3.02, 6.89, 40.81], [0.0, 6.89, 40.82], [4.52, 4.22, 40.82], [0.0, 1.54, 40.81], [3.02, 1.54, 40.82], [1.51, 9.56, 40.82], [4.57, 5.96, 39.66], [1.56, 0.61, 39.66], [3.09, 3.27, 39.65], [0.07, 8.62, 39.65], [1.49, 6.13, 39.64], [5.91, 3.28, 39.65], [4.51, 0.79, 39.64], [2.9, 8.63, 39.65], [1.46, 4.28, 39.1], [4.47, 9.61, 39.02], [1.55, 7.77, 38.32], [4.63, 2.37, 38.38], [4.71, 5.96, 37.72], [1.65, 0.51, 37.72], [4.66, 4.09, 37.09], [0.21, 6.9, 36.97], [1.63, 9.4, 36.96], [3.23, 1.49, 37.06], [3.09, 6.89, 36.98], [0.06, 1.57, 36.98], [1.54, 4.26, 37.03], [4.61, 9.57, 36.97], [0.13, 8.66, 35.71], [3.15, 8.63, 35.81], [1.62, 5.97, 35.82], [3.08, 3.28, 36.2], [0.08, 3.34, 35.87], [4.63, 0.62, 35.83], [1.69, 7.69, 34.7], [4.57, 2.46, 34.79], [0.19, 5.01, 34.65], [3.22, 10.37, 34.66], [4.62, 7.88, 34.61], [3.04, 5.0, 34.64], [1.62, 2.54, 34.74], [6.01, 10.48, 34.59], [4.63, 6.03, 34.67], [1.62, 0.64, 34.75], [2.98, 3.37, 33.48]], "relaxed_positions_A": [[3.02, 8.03, 6.89], [6.03, 4.52, 8.64], [6.03, 0.82, 8.64], [0.0, 8.02, 8.73], [3.01, 6.23, 10.41], [3.01, 9.8, 10.42], [3.01, 2.67, 10.22], [6.03, 8.01, 12.19], [6.03, 2.67, 12.07], [3.02, 4.46, 13.88], [3.02, 0.89, 13.88], [3.02, 8.02, 13.88], [0.0, 6.23, 15.62], [0.0, 9.81, 15.62], [0.0, 2.67, 15.62], [3.02, 8.02, 17.36], [3.02, 2.67, 17.36], [6.03, 4.46, 19.1], [6.03, 0.89, 19.1], [6.03, 8.02, 19.1], [3.02, 6.23, 20.84], [3.02, 9.81, 20.84], [3.02, 2.67, 20.84], [0.0, 8.02, 22.58], [0.0, 2.67, 22.58], [3.02, 4.46, 24.32], [3.02, 0.89, 24.32], [3.02, 8.02, 24.32], [0.0, 6.23, 26.06], [0.0, 9.81, 26.06], [0.0, 2.67, 26.06], [3.02, 8.07, 28.04], [3.02, 2.82, 27.7], [5.84, 4.69, 29.58], [0.19, 0.86, 29.36], [6.04, 8.11, 29.55], [1.89, 6.57, 32.25], [4.56, 9.47, 32.5], [2.93, 2.94, 31.0], [5.93, 2.32, 32.6], [1.04, 0.86, 57.92], [4.18, 9.6, 57.06], [1.24, 4.36, 57.09], [4.21, 7.8, 56.85], [5.8, 10.6, 56.96], [1.28, 2.45, 56.98], [2.83, 5.23, 56.88], [2.57, 10.68, 57.0], [5.68, 5.27, 56.88], [1.15, 7.98, 56.8], [4.25, 2.54, 56.75], [5.71, 1.73, 55.58], [2.77, 1.69, 55.69], [1.19, 9.64, 55.68], [2.68, 6.96, 55.9], [5.71, 7.0, 55.78], [4.23, 4.36, 55.78], [1.24, 0.76, 54.63], [4.29, 6.07, 54.57], [5.78, 8.76, 54.52], [2.77, 3.4, 54.53], [4.2, 0.86, 54.51], [2.62, 8.81, 54.53], [1.19, 6.28, 54.56], [5.64, 3.44, 54.52], [4.19, 9.7, 53.87], [1.17, 4.46, 53.91], [4.26, 2.6, 53.23], [1.29, 7.86, 53.27], [1.39, 0.7, 52.55], [4.4, 6.05, 52.55], [1.35, 9.53, 51.93], [2.95, 1.69, 51.92], [4.36, 4.19, 51.93], [5.97, 7.04, 51.92], [5.78, 1.7, 51.93], [2.76, 7.05, 51.93], [4.29, 9.71, 51.91], [1.28, 4.36, 51.91], [2.84, 3.43, 50.75], [5.85, 3.43, 50.76], [4.34, 0.76, 50.76], [5.85, 8.78, 50.75], [2.84, 8.77, 50.76], [1.33, 6.1, 50.76], [4.39, 2.49, 49.6], [1.38, 7.84, 49.6], [2.91, 10.5, 49.59], [5.92, 5.16, 49.59], [1.31, 2.67, 49.58], [5.73, 10.51, 49.59], [4.33, 8.02, 49.58], [2.72, 5.17, 49.59], [1.27, 0.81, 48.96], [4.28, 6.15, 48.96], [1.37, 4.3, 48.27], [4.39, 9.64, 48.27], [4.5, 2.43, 47.59], [1.48, 7.78, 47.59], [4.45, 0.57, 46.96], [0.03, 3.42, 46.95], [1.44, 5.91, 46.96], [3.04, 8.77, 46.95], [2.86, 3.43, 46.96], [5.87, 8.78, 46.96], [1.37, 0.75, 46.95], [4.39, 6.09, 46.95], [5.94, 5.16, 45.79], [2.93, 5.16, 45.79], [1.42, 2.48, 45.79], [2.93, 10.5, 45.79], [5.94, 10.5, 45.79], [4.43, 7.83, 45.79], [1.47, 4.22, 44.63], [4.48, 9.57, 44.63], [6.01, 1.54, 44.62], [3.0, 6.88, 44.62], [4.42, 4.4, 44.62], [2.81, 1.55, 44.63], [1.4, 9.75, 44.62], [5.83, 6.89, 44.63], [4.37, 2.54, 44.0], [1.36, 7.88, 44.0], [4.48, 6.02, 43.31], [1.46, 0.68, 43.31], [1.57, 4.16, 42.63], [4.59, 9.51, 42.63], [1.53, 2.3, 42.0], [3.13, 5.15, 41.99], [4.54, 7.64, 42.0], [0.12, 10.5, 41.99], [5.96, 5.16, 42.0], [2.95, 10.5, 42.0], [4.48, 2.47, 41.99], [1.46, 7.82, 41.99], [3.02, 6.89, 40.83], [0.0, 6.88, 40.83], [4.53, 4.21, 40.83], [0.0, 1.54, 40.83], [3.02, 1.54, 40.83], [1.51, 9.56, 40.83], [4.58, 5.95, 39.67], [1.56, 0.6, 39.67], [3.09, 3.27, 39.66], [0.07, 8.61, 39.66], [1.49, 6.13, 39.66], [5.92, 3.28, 39.67], [4.51, 0.78, 39.66], [2.9, 8.62, 39.67], [1.46, 4.27, 39.07], [4.48, 9.6, 39.0], [1.55, 7.77, 38.31], [4.63, 2.37, 38.37], [4.7, 5.96, 37.72], [1.65, 0.52, 37.72], [4.67, 4.08, 37.11], [0.22, 6.89, 36.99], [1.64, 9.4, 36.98], [3.24, 1.49, 37.07], [3.08, 6.89, 37.0], [0.06, 1.56, 37.01], [1.55, 4.25, 37.04], [4.61, 9.57, 36.98], [0.14, 8.66, 35.7], [3.15, 8.63, 35.82], [1.62, 5.97, 35.82], [3.09, 3.28, 36.17], [0.08, 3.33, 35.88], [4.64, 0.62, 35.83], [1.69, 7.68, 34.72], [4.58, 2.44, 34.82], [0.2, 5.01, 34.67], [3.22, 10.37, 34.69], [4.62, 7.88, 34.64], [3.04, 4.99, 34.69], [1.61, 2.54, 34.75], [6.02, 10.47, 34.61], [4.63, 6.02, 34.64], [1.63, 0.64, 34.71], [2.92, 3.41, 33.45]], "largest_force_eV_per_A": 0.011}, "notes_on_the_results": {"warnings": ["K₃Sb's bare levels, and so the dipole, are those of its partly filled plane, and may be far from a real surface's. So may the line-up, where the crystals hardly bond.", "The slab of Zn₂SnO₄ carries a field, by which its levels are put 0.58 eV lower at the interface than in its middle. The values are less sure for that.", "Zn₂SnO₄'s bare levels, and so the dipole, are those of its partly filled plane, and may be far from a real surface's. So may the line-up, where the crystals hardly bond.", "In r²SCAN's narrower gaps the two crystals' bands overlap, so charge that passes between them may make the offsets too small.", "The joined cell has rearranged, moving an atom of K in K₃Sb by 2.0 Å and an atom of Zn in Zn₂SnO₄ by 1.5 Å, and another search could end elsewhere.", "Alone, the slab of Zn₂SnO₄ has rearranged, moving an atom of Zn by 1.8 Å. Its bare levels are that slab's, and the work is measured against it."]}, "run_times": ["structure search with the learned potential PET-MAD and D3 (180 atoms): 619 s on 16 vCPUs (AMD EPYC).", "r²SCAN+rVV10 potentials and edges of a bulk crystal in our DFT code, 2 runs (8 to 14 atoms): 6 to 10 s each on 16 vCPUs (AMD EPYC).", "HSE06 band edges of a bulk crystal in our DFT code, 2 runs (8 to 14 atoms): 15 to 23 s each on 16 vCPUs (AMD EPYC, Intel Xeon).", "r²SCAN+rVV10 relaxation of a slab in our DFT code, 3 runs (40 to 180 atoms): 105 to 889 s each on 16 vCPUs (Intel Xeon).", "r²SCAN+rVV10 single point of a slab in our DFT code, 3 runs (40 to 180 atoms): 35 to 333 s each on 16 vCPUs (Intel Xeon)."]}